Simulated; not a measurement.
{"series": "Pairs of Al on a site of Hf with a defect between the sites in monoclinic HfO2, at the charge +1", "what_changes": "the partner", "about": "These values are gathered from the members' own records, and the series may have further members that aren't given here. A pair of members is compared in the methods that have both. The methods disagree on it if two put it in opposite orders, each by more than any stated margin, and it's otherwise too close to tell if one is within that margin. Signs are counted likewise. A percentage is null where the mean size is within the margin. Agreement between methods doesn't show that they're right.", "quantities": [{"quantity": "the relaxation volume with the Fermi level tied to the conduction band's edge, in Å³", "methods_and_checks": ["Plane-wave PAW DFT, from supercells' stresses, with each method on its own lattice. Against measurements, and as a share of their mean size, HSE06 missed the volumes of 12 dopants in Si, Ge, GaAs and diamond by 20% on average, the pressure shifts of 16 levels in Si, Ge, GaAs and InP by 19%, and the traceless dipoles of 6 defects in Si and diamond by 26%, with every clear sign right. Most of those levels' shifts are largely the band's own. No other host was checked, and so no oxide or nitride."], "members": [{"member": "an interstitial Cu", "HSE06": 0.5, "DD-r²SCAN": 1.6, "r²SCAN": 1.6}, {"member": "an interstitial Li", "HSE06": -1.1, "DD-r²SCAN": -0.3, "r²SCAN": -1.3}], "agreement": {"margin": 0.7, "all methods": {"on_each_member's_sign": {"agree": 0, "disagree": 0, "too_close_to_tell": 2}, "on_each_pair's_order": {"agree": 1, "disagree": 0}}, "DD-r²SCAN against HSE06": {"on_each_member's_sign": {"agree": 0, "disagree": 0, "too_close_to_tell": 2}, "on_each_pair's_order": {"agree": 1, "disagree": 0}, "mean_difference": 0.95, "mean_absolute_difference_as_percent_of_the_mean_size": 118.8, "mean_absolute_difference_in_changes_between_members_as_percent_of_their_mean_size": 18.8}, "r²SCAN against HSE06": {"on_each_member's_sign": {"agree": 1, "disagree": 0, "too_close_to_tell": 1}, "on_each_pair's_order": {"agree": 1, "disagree": 0}, "mean_difference": 0.45, "mean_absolute_difference_as_percent_of_the_mean_size": 81.2, "mean_absolute_difference_in_changes_between_members_as_percent_of_their_mean_size": 81.2}}}]}